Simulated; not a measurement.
{"material": "Fm-3m Pd(111) on P4₂/mnm GeO₂(100)", "family": "metals on semiconductors and insulators", "design": {"substrate": "GeO2", "film": "Pd", "fit": 1}, "method": "One abrupt interface between two stoichiometric slabs in vacuum, at 0 K, with the film strained to the substrate. Indices are on the axes of each space group's standard setting. Each crystal was relaxed beforehand in r²SCAN+rVV10 in VASP. The learned potential PET-MAD ranked its faces and endings, and with D3 chose the arrangement, and but for magnetic metals and some other magnets set the film's thinning and inner displacements and each slab's far face, which DFT holds as they are. r²SCAN+rVV10 in our DFT code (PAW, 480 eV, dipole correction) relaxed up to 6 Å on each side of the interface, and the same atoms of each slab alone, for up to three pairs of endings. The values are those of the pair with the highest work of separation less the cost of its two cuts, which is the potential's less what the bare slabs gain in DFT. Band edges are those of the unstrained bulk crystals in HSE06, plus any spin–orbit shift from r²SCAN in VASP, lined up by the atoms' potentials in each slab's middle, and followed to the interface along any field there.", "check_against_measurements": {"summary": "The barriers were compared with published measurements on 249 pairs, whatever face was measured and with a pair's two barriers related by its measured gap, and were 0.45 eV off for electrons and 0.53 for holes (root mean square), with the largest misses on wide gaps. Their differences between two substrates under one metal beat predicting none, though for electrons only narrowly without the gaps of over 5 eV, but those between two metals on one substrate didn't: they were 0.44 eV off against 0.38, though 70% of those measured at 0.2 eV or more had the right sign. The works were compared with those of 62 pairs, mostly from liquid drops on ceramics or glass and then raised by 28% (the median by which the solid metals' calculated surface energies exceed their liquids' measured surface tensions), and were 0.76 J/m² too high on average, most of all on nitrides, SiC and diamond, and their differences were worse than predicting none (1.04 against 0.54 J/m²). The dipole is unchecked. Where two metals' barriers were calculated to differ by 0.65 eV or more, the measured difference was typically a third of that, so a ranking of metals is the calculation's, and may not hold in real contacts. The 25 electron barriers that were calculated at 0.6 eV or less, with 1.5 eV or more for holes, were 0.5 eV too low on average. About a fifth of the library was added after this comparison: most of its magnets, ordered alloys and semimetals, every crystal of over 24 atoms, and those with Pr, Nd or a noble gas. Eleven electron barriers with those metals, seven of them Cr's, were then 0.77 eV off, or 0.43 without Cr on BN, which was 2.2 eV too low. Three more were stopped unfinished.", "properties": {"electron barrier": {"bar": "missed, with an error in a change of substrate of 0.63 eV, against a bar of 0.40 and 1.31 for predicting no change", "least_change_taken_as_resolved": "0.65 eV"}, "hole barrier": {"bar": "missed, with an error in a change of substrate of 0.80 eV, against a bar of 0.40 and 1.71 for predicting no change", "least_change_taken_as_resolved": "0.8 eV"}}, "failed": {"a barrier's change between two metals on one substrate": "an error of 0.44 eV, against a bar of 0.40 and 0.38 for predicting no change", "work of separation": "an error in a change of 1.04 J/m², against a bar of 0.45 and 0.54 for predicting no change"}}, "known_limit": "Against measurements of liquid metals on crystals with a gap, this method's works of separation did worse than predicting no change. They are those of ideal, clean faces, and can be many times the measured ones, above all on diamond, SiC and nitrides.", "warnings": ["Nothing tests how far the two crystals would react in time, or whether this interface could be grown. Other faces, endings or oxygen contents can give very different values."], "substrate": {"formula": "GeO2", "space_group": "P4_2/mnm", "lattice_lengths_A": [4.4, 4.4, 2.875], "face": "(100)", "cells_in_the_ending": 1, "outer_planes_before_relaxing": "O, Ge at 0.9 Å, O at 1.7 Å, O at 2.2 Å", "on_the_relaxed_bare_face": "each element's outermost atom lies at a depth of 0.0 Å for O and 1.0 Å for Ge", "hse06_gap_eV": 3.75, "r2scan_rvv10_gap_without_spin_orbit_coupling_eV": 2.51, "spin_orbit_coupling_included": true, "bare_ionisation_energy_eV": 9.59, "bare_electron_affinity_eV": 5.84}, "film": {"formula": "Pd", "space_group": "Fm-3m", "lattice_lengths_A": [3.897, 3.897, 3.897], "face": "(111)", "cells_in_the_ending": 1, "outer_planes_before_relaxing": "Pd, Pd at 2.3 Å", "note": "The lattice lengths are the unstrained crystal's, and the bare levels the strained film's.", "bare_work_function_eV": 5.38}, "fit": "10 cells of Pd(111) on 5 of GeO₂(100), with [21-3] along [012], in 63.2 Å² and 180 atoms; the film is strained by −0.7% and −3.2% in the plane and +2.1% along its normal", "values": {"electron_barrier_eV": 0.37, "hole_barrier_eV": 3.38, "work_of_separation_J_per_m2": 0.8, "shortest_distance_across_A": 2.17, "interface_dipole_eV": -0.83}, "standard_errors": {}, "definitions": {"electron_barrier_eV": "The substrate's conduction edge less the Fermi level.", "hole_barrier_eV": "The Fermi level less the substrate's valence edge.", "work_of_separation_J_per_m2": "The energy to part the interface into two relaxed slabs, with the film still strained.", "shortest_distance_across_A": "The shortest distance between an atom of the substrate and one of the film.", "interface_dipole_eV": "How far joining raises the film's levels against the substrate's, from where a common vacuum level puts them."}, "search": ["the learned potential PET-MAD, with D3's dispersion, relaxed 32 placings, and has a work of separation of 0.90 J/m² for this one", "GeO₂ ends, before relaxing and in one cell of its face, in O, Ge at 0.9 Å, O at 1.7 Å, O at 2.2 Å"], "other_endings": [], "bonding": "shortest distance across 2.17 Å (Pd–O, the film's atom first); contacts within 1.17 times their covalent radii and 0.7 Å of both atoms' shortest: Pd–O 6.3 per nm² at 2.17–2.28 Å, Pd–Ge 1.6 per nm² at 2.46 Å", "structure": {"cell_A": [[-5.751, 4.4, 0.0], [-2.875, -8.799, 0.0], [0.0, 0.0, 44.8]], "symbols": "O Ge O O Ge O O Ge O O Ge O O Ge O O Ge O O Ge O O Ge O O Ge O O Ge O O Ge O O Ge O O Ge O O Ge O O Ge O O Ge O O Ge O O Ge O O Ge O O Ge O O Ge O O Ge O O Ge O O Ge O O Ge O O Ge O O Ge O O Ge O O Ge O O Ge O O Ge O O Ge O O Ge O O Ge O O Ge O O Ge O O Ge O O Ge O O Ge O O Ge O Pd Pd Pd Pd Pd Pd Pd Pd Pd Pd Pd Pd Pd Pd Pd Pd Pd Pd Pd Pd Pd Pd Pd Pd Pd Pd Pd Pd Pd Pd Pd Pd Pd Pd Pd Pd Pd Pd Pd Pd Pd Pd Pd Pd Pd Pd Pd Pd Pd Pd Pd Pd Pd Pd Pd Pd Pd Pd Pd Pd", "substrate_atoms": 120, "positions_from_the_learned_potential_A": [[-5.75, -2.8, 7.04], [-4.31, -2.27, 8.02], [-5.75, -1.2, 8.79], [-4.31, -3.48, 9.4], [-5.75, -4.4, 10.21], [-4.31, -0.85, 11.06], [-5.75, -3.05, 11.57], [-4.31, -2.2, 12.42], [-5.75, -1.34, 13.27], [-4.31, -3.54, 13.76], [-5.75, -4.4, 14.62], [-4.31, -0.86, 15.47], [-5.75, -3.06, 15.96], [-4.31, -2.2, 16.82], [-5.75, -1.34, 17.67], [-4.31, -3.54, 18.16], [-5.75, -4.4, 19.02], [-4.31, -0.87, 19.89], [-5.75, -3.1, 20.43], [-4.31, -2.22, 21.23], [-5.74, -1.32, 22.06], [-4.26, -3.39, 22.75], [-5.76, -4.4, 23.72], [-4.29, -0.61, 24.35], [-5.75, 1.6, 7.04], [-4.31, 2.12, 8.02], [-5.75, 3.2, 8.79], [-4.31, 0.92, 9.4], [-5.75, 0.0, 10.21], [-7.19, -5.25, 11.06], [-5.75, 1.34, 11.57], [-4.31, 2.2, 12.42], [-5.75, 3.06, 13.27], [-4.31, 0.86, 13.76], [-5.75, -0.0, 14.62], [-7.19, -5.26, 15.47], [-5.75, 1.34, 15.96], [-4.31, 2.2, 16.82], [-5.75, 3.06, 17.67], [-4.31, 0.86, 18.16], [-5.75, -0.0, 19.02], [-7.18, -5.24, 19.89], [-5.73, 1.34, 20.4], [-4.29, 2.28, 21.23], [-5.79, 3.14, 22.0], [-4.32, 1.02, 22.64], [-5.72, -0.04, 23.32], [-7.39, -5.34, 24.29], [-2.88, -2.8, 7.04], [-1.44, -2.27, 8.02], [-2.88, -1.2, 8.79], [-1.44, -3.48, 9.4], [-2.88, -4.4, 10.21], [-1.44, -0.85, 11.06], [-2.88, -3.05, 11.57], [-1.44, -2.2, 12.42], [-2.88, -1.34, 13.27], [-1.44, -3.54, 13.76], [-2.88, -4.4, 14.62], [-1.44, -0.86, 15.47], [-2.88, -3.06, 15.96], [-1.44, -2.2, 16.82], [-2.88, -1.34, 17.67], [-1.44, -3.54, 18.16], [-2.88, -4.4, 19.02], [-1.45, -0.86, 19.87], [-2.88, -3.09, 20.41], [-1.43, -2.19, 21.16], [-2.87, -1.28, 22.02], [-1.41, -3.38, 22.65], [-2.84, -4.45, 23.35], [-1.51, -0.67, 24.33], [-2.88, 1.6, 7.04], [-4.31, -6.67, 8.02], [-5.75, -5.6, 8.79], [-1.44, 0.92, 9.4], [-2.88, 0.0, 10.21], [-4.31, -5.25, 11.06], [-2.88, 1.34, 11.57], [-4.31, -6.6, 12.42], [-5.75, -5.74, 13.27], [-1.44, 0.86, 13.76], [-2.88, -0.0, 14.62], [-4.31, -5.26, 15.47], [-2.88, 1.34, 15.96], [-4.31, -6.6, 16.82], [-5.75, -5.74, 17.67], [-1.44, 0.86, 18.16], [-2.88, -0.0, 19.02], [-4.32, -5.24, 19.89], [-2.88, 1.36, 20.42], [-4.34, -6.53, 21.24], [-5.75, -5.63, 22.15], [-1.46, 1.03, 22.68], [-2.89, -0.03, 23.32], [-4.12, -5.24, 24.35], [-2.88, -7.2, 7.04], [-7.19, -2.27, 8.02], [-2.88, -5.6, 8.79], [-7.19, -3.48, 9.4], [-2.88, -8.8, 10.21], [-7.19, -0.85, 11.06], [-2.88, -7.45, 11.57], [-7.19, -2.2, 12.42], [-2.88, -5.74, 13.27], [-7.19, -3.54, 13.76], [0.0, 0.0, 14.62], [-7.19, -0.86, 15.47], [-2.88, -7.46, 15.96], [-7.19, -2.2, 16.82], [-2.88, -5.74, 17.67], [-7.19, -3.54, 18.16], [0.0, 0.0, 19.02], [-7.18, -0.86, 19.89], [-2.9, -7.48, 20.42], [-7.2, -2.23, 21.22], [-2.85, -5.67, 22.02], [-7.24, -3.4, 22.76], [-0.04, -0.06, 23.35], [-7.1, -0.64, 24.32], [-4.28, -7.67, 37.76], [-2.94, 0.84, 35.46], [-4.48, 0.56, 33.18], [-4.29, -7.62, 30.93], [-2.95, 0.91, 28.64], [-5.36, -6.43, 26.39], [-7.44, -4.15, 37.76], [-0.35, -0.04, 35.46], [-1.89, -0.32, 33.18], [-7.45, -4.09, 30.91], [-0.35, 0.03, 28.66], [-2.79, -7.29, 26.34], [-0.83, -1.51, 37.76], [-2.37, -1.8, 35.46], [-3.9, -2.08, 33.18], [-0.83, -1.46, 30.91], [-2.39, -1.72, 28.66], [-1.9, -0.24, 26.43], [-2.84, -3.27, 37.76], [-4.38, -3.56, 35.46], [-5.92, -3.84, 33.18], [-2.86, -3.21, 30.92], [-4.41, -3.46, 28.61], [-3.95, -1.99, 26.33], [-4.86, -5.03, 37.76], [-6.39, -5.32, 35.46], [-5.05, 3.2, 33.18], [-4.86, -4.97, 30.91], [-6.38, -5.22, 28.64], [-5.95, -3.69, 26.15], [-3.99, 2.01, 37.76], [-5.53, 1.72, 35.46], [-1.31, -2.96, 33.18], [-4.0, 2.06, 30.91], [-5.53, 1.81, 28.61], [-5.01, 3.29, 26.36], [-6.01, 0.25, 37.76], [-1.79, -4.44, 35.46], [-3.33, -4.72, 33.18], [-6.02, 0.31, 30.91], [-1.84, -4.35, 28.65], [-1.37, -2.87, 26.37], [-2.27, -5.91, 37.76], [-3.8, -6.2, 35.46], [-5.34, -6.48, 33.18], [-2.27, -5.85, 30.92], [-3.81, -6.13, 28.68], [-3.43, -4.63, 26.39], [-3.42, -0.63, 37.76], [-4.95, -0.92, 35.46], [-6.49, -1.2, 33.18], [-3.43, -0.57, 30.91], [-5.0, -0.83, 28.65], [-4.54, 0.65, 26.37], [-5.43, -2.39, 37.76], [-6.97, -2.68, 35.46], [-2.75, -7.36, 33.18], [-5.44, -2.33, 30.9], [-6.97, -2.61, 28.61], [-6.59, -1.11, 26.4]], "relaxed_positions_A": [[-5.75, -2.8, 7.04], [-4.31, -2.27, 8.02], [-5.75, -1.2, 8.79], [-4.31, -3.48, 9.4], [-5.75, -4.4, 10.21], [-4.31, -0.85, 11.06], [-5.75, -3.05, 11.57], [-4.31, -2.2, 12.42], [-5.75, -1.34, 13.27], [-4.31, -3.54, 13.76], [-5.75, -4.4, 14.62], [-4.31, -0.86, 15.47], [-5.75, -3.06, 15.96], [-4.31, -2.2, 16.82], [-5.75, -1.34, 17.67], [-4.31, -3.54, 18.16], [-5.75, -4.4, 19.02], [-4.31, -0.88, 19.86], [-5.75, -3.09, 20.41], [-4.31, -2.23, 21.23], [-5.74, -1.32, 22.03], [-4.26, -3.39, 22.73], [-5.77, -4.32, 23.85], [-4.3, -0.63, 24.33], [-5.75, 1.6, 7.04], [-4.31, 2.12, 8.02], [-5.75, 3.2, 8.79], [-4.31, 0.92, 9.4], [-5.75, 0.0, 10.21], [-7.19, -5.25, 11.06], [-5.75, 1.34, 11.57], [-4.31, 2.2, 12.42], [-5.75, 3.06, 13.27], [-4.31, 0.86, 13.76], [-5.75, 0.0, 14.62], [-7.19, -5.26, 15.47], [-5.75, 1.34, 15.96], [-4.31, 2.2, 16.82], [-5.75, 3.06, 17.67], [-4.31, 0.86, 18.16], [-5.75, 0.0, 19.02], [-7.19, -5.25, 19.85], [-5.73, 1.34, 20.37], [-4.28, 2.27, 21.23], [-5.78, 3.14, 21.98], [-4.32, 0.99, 22.61], [-5.73, -0.05, 23.32], [-7.38, -5.36, 24.27], [-2.88, -2.8, 7.04], [-1.44, -2.27, 8.02], [-2.88, -1.2, 8.79], [-1.44, -3.48, 9.4], [-2.88, -4.4, 10.21], [-1.44, -0.85, 11.06], [-2.88, -3.05, 11.57], [-1.44, -2.2, 12.42], [-2.88, -1.34, 13.27], [-1.44, -3.54, 13.76], [-2.88, -4.4, 14.62], [-1.44, -0.86, 15.47], [-2.88, -3.06, 15.96], [-1.44, -2.2, 16.82], [-2.88, -1.34, 17.67], [-1.44, -3.54, 18.16], [-2.88, -4.4, 19.02], [-1.44, -0.87, 19.84], [-2.87, -3.09, 20.38], [-1.42, -2.2, 21.17], [-2.87, -1.28, 22.0], [-1.41, -3.4, 22.63], [-2.85, -4.46, 23.34], [-1.51, -0.69, 24.31], [-2.88, 1.6, 7.04], [-4.31, -6.67, 8.02], [-5.75, -5.6, 8.79], [-1.44, 0.92, 9.4], [-2.88, 0.0, 10.21], [-4.31, -5.25, 11.06], [-2.88, 1.34, 11.57], [-4.31, -6.6, 12.42], [-5.75, -5.74, 13.27], [-1.44, 0.86, 13.76], [-2.88, 0.0, 14.62], [-4.31, -5.26, 15.47], [-2.88, 1.34, 15.96], [-4.31, -6.6, 16.82], [-5.75, -5.74, 17.67], [-1.44, 0.86, 18.16], [-2.88, 0.0, 19.02], [-4.32, -5.26, 19.85], [-2.88, 1.34, 20.39], [-4.35, -6.54, 21.24], [-5.75, -5.65, 22.09], [-1.46, 1.0, 22.65], [-2.89, -0.04, 23.32], [-4.13, -5.23, 24.34], [-2.88, -7.2, 7.04], [-7.19, -2.27, 8.02], [-2.88, -5.6, 8.79], [-7.19, -3.48, 9.4], [-2.88, -8.8, 10.21], [-7.19, -0.85, 11.06], [-2.88, -7.45, 11.57], [-7.19, -2.2, 12.42], [-2.88, -5.74, 13.27], [-7.19, -3.54, 13.76], [0.0, 0.0, 14.62], [-7.19, -0.86, 15.47], [-2.88, -7.46, 15.96], [-7.19, -2.2, 16.82], [-2.88, -5.74, 17.67], [-7.19, -3.54, 18.16], [0.0, 0.0, 19.02], [-7.18, -0.87, 19.86], [-2.9, -7.47, 20.39], [-7.2, -2.25, 21.23], [-2.86, -5.67, 21.99], [-7.25, -3.41, 22.73], [-0.03, -0.07, 23.36], [-7.12, -0.67, 24.29], [-4.19, -7.68, 37.78], [-2.85, 0.83, 35.48], [-4.38, 0.55, 33.21], [-4.23, -7.63, 30.95], [-2.94, 0.91, 28.67], [-5.39, -6.39, 26.43], [-7.35, -4.16, 37.78], [-0.26, -0.05, 35.48], [-1.8, -0.33, 33.21], [-7.4, -4.1, 30.92], [-0.34, 0.03, 28.66], [-2.82, -7.25, 26.34], [-0.74, -1.52, 37.78], [-2.27, -1.81, 35.48], [-3.81, -2.09, 33.21], [-0.78, -1.47, 30.93], [-2.39, -1.72, 28.7], [-1.93, -0.21, 26.43], [-2.75, -3.28, 37.78], [-4.29, -3.57, 35.48], [-5.82, -3.85, 33.21], [-2.81, -3.23, 30.96], [-4.4, -3.46, 28.66], [-3.96, -1.96, 26.39], [-4.76, -5.04, 37.78], [-6.3, -5.33, 35.48], [-4.96, 3.19, 33.21], [-4.81, -4.98, 30.94], [-6.37, -5.23, 28.66], [-5.97, -3.63, 26.21], [-3.9, 2.0, 37.78], [-5.44, 1.71, 35.48], [-1.22, -2.97, 33.21], [-3.95, 2.05, 30.93], [-5.53, 1.81, 28.64], [-5.03, 3.34, 26.37], [-5.91, 0.24, 37.78], [-1.7, -4.45, 35.48], [-3.23, -4.73, 33.21], [-5.97, 0.3, 30.93], [-1.83, -4.34, 28.68], [-1.38, -2.82, 26.41], [-2.18, -5.92, 37.78], [-3.71, -6.21, 35.48], [-5.25, -6.49, 33.21], [-2.22, -5.87, 30.94], [-3.8, -6.14, 28.7], [-3.45, -4.61, 26.42], [-3.33, -0.64, 37.78], [-4.86, -0.93, 35.48], [-6.4, -1.21, 33.21], [-3.38, -0.58, 30.94], [-4.98, -0.82, 28.67], [-4.57, 0.7, 26.39], [-5.34, -2.4, 37.78], [-6.87, -2.69, 35.48], [-2.66, -7.37, 33.21], [-5.39, -2.34, 30.92], [-6.97, -2.6, 28.61], [-6.61, -1.06, 26.4]], "largest_force_eV_per_A": 0.087}, "run_times": ["structure search with the learned potential PET-MAD and D3 (180 atoms): 792 s on 16 vCPUs (AMD EPYC).", "r²SCAN+rVV10 potentials and edges of a bulk crystal in our DFT code (6 atoms): 4 s on 16 vCPUs (AMD EPYC).", "HSE06 band edges of a bulk crystal in our DFT code (6 atoms): 5 s on 16 vCPUs (AMD EPYC).", "r²SCAN+rVV10 relaxation of a slab in our DFT code, 3 runs (60 to 180 atoms): 41 to 1,098 s each on 16 vCPUs (AMD EPYC, Intel Xeon).", "r²SCAN+rVV10 single point of a slab in our DFT code (180 atoms): 327 s on 60 vCPUs (AMD EPYC).", "r²SCAN+rVV10 single point of a slab in our DFT code, 2 runs (60 to 120 atoms): 66 to 165 s each on 16 vCPUs (AMD EPYC, Intel Xeon)."]}